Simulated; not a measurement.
{"title": "Ordered monolayers of R–OH (R = phenyl) on bare W(110)", "method": "Plane-wave PAW DFT in VASP 6.6.1, at 0 K with no vibrations. rev-vdW-DF2 relaxed the structures, and r²SCAN+rVV10, optB88-vdW and BEEF-vdW are single points on those. The three vdW-DFs use VASP's recommended PAW datasets at 500 eV, and r²SCAN+rVV10 harder ones at 600 eV. The single points have real-space projectors, a dipole correction and on a metal a finer mesh of k-points than the relaxations. Smearing is Gaussian, of 0.15 eV on a metal and otherwise 0.03, and energies are extrapolated to none. At each density, rigid molecules with extended chains were packed from random starts, the learned potential PET-MAD-S with D3 relaxed and varied the best of those, and DFT relaxed the lowest few. The free molecule is the lowest of up to four conformers, with its chain extended. Where a layer seemed to lie too high it had a further start, which was built from a like layer with another tail or on a like face, or came from a longer search on the potential. Further searches started with a ring lying flat on the face, and at each density also with an upright molecule beside it. That one was free to leave the face.", "known_errors": "This kind of calculation missed our marks against measured monolayers, each of which was compared at its measured density, or else at the one with the lowest energy per molecule. For 33 layers the change of work function was off by 0.5 to 0.6 eV (69 to 87%, by the functional), mostly too negative, which is about as poor as guessing one value. Only 8 of those were measured from a clean face, and there rev-vdW-DF2 was off by 0.4 eV (56%). The tilts of 22 were off by 23° (109%), mostly too large. The thicknesses of 13 were off by 18%, and the densities of 18 by 19%, both mostly too small. The energies are unchecked. A second, harder search of 55 random layers found a packing over 0.1 eV lower for 3 of them, by up to 0.3 eV (16%). It moved their changes of work function, which depend strongly on the packing, by about 0.14 eV (12%) on average, and by up to 1.6 eV. Finer k-points moved 16 layers' energies by at most 0.02 eV (0.3% on average). The layer is a perfect crystal with at most three molecules in its cell, on a flat face. So small a cell can space the heads unevenly, which overstates a layer's crowding. A real layer has disordered chains, domains and pinholes, and may rebuild the face, as thiolates do on Cu, Ag and Au by binding adatoms. The search started from the stated form of the head, with acidic protons free to move, so another form may be lower. No barrier to forming the layer, or to its falling apart, was calculated. The energies leave out the entropy that a gas loses on binding, and any solvent, so they don't by themselves say which density forms. ", "face": {"name": "bare W(110)", "made": "The slab was cut from the bulk crystal, with 4 atomic layers. The lowest 2 are held at the bulk's places. It keeps the lattice constants of r²SCAN+rVV10, and was relaxed again in each layer's own cell."}, "molecule": {"formula": "C₆H₆O", "smiles": "Oc1ccccc1", "R": "phenyl"}, "equation": "R–OH → RO* + ½ H₂", "notation": "* marks what is on the face, and a negative energy is downhill from the clean face and the gas. A tilt is from the face's normal, and the thickness runs from the clean face's highest atom to each molecule's highest, both other than H, and is averaged over the cell's molecules. The change of work function is that of the vacuum level over the face, against that under the slab.", "layers": [{"molecules_per_nm²": 4.72, "area_per_molecule_Å²": 21.2, "molecules_in_the_cell": 2, "k_points": "6×7", "energy_of_the_equation_per_molecule_eV": {"rev-vdW-DF2": -2.1, "r²SCAN+rVV10": -2.29, "optB88-vdW": -2.07, "BEEF-vdW": -1.38}, "energy_per_area_in_rev-vdW-DF2_eV_per_nm²": -9.9, "change_of_work_function_eV": {"rev-vdW-DF2": -1.23, "r²SCAN+rVV10": -1.3, "optB88-vdW": -1.17, "BEEF-vdW": -1.08}, "work_function_of_the_clean_slab_eV": {"rev-vdW-DF2": 5.1, "r²SCAN+rVV10": 5.02, "optB88-vdW": 5.07, "BEEF-vdW": 5.07}, "tilt_of_each_tail_degrees": [87, 10], "thickness_Å": 4.3, "each_molecule's_bonds_to_the_face_Å": ["O–W 2.04, C–W 2.17, C–W 2.20, C–W 2.22, C–W 2.48, C–W 2.50, C–W 2.55, C–W 2.56, C–W 2.63, C–W 2.69, C–W 2.71", "O–W 1.97"], "packings_relaxed_with_the_potential": 73, "DFT's_other_packings_above_it_eV_per_molecule": [0.41], "doubts": ["Some of these results are doubtful; see the notes after them."], "notes_on_the_results": {"doubts": ["A ring has leant over, and binds the metal through its own carbons, so its values are unlike an upright layer's, which in BEEF-vdW is often the lower."]}}, {"molecules_per_nm²": 4.04, "area_per_molecule_Å²": 24.7, "molecules_in_the_cell": 2, "k_points": "6×7", "energy_of_the_equation_per_molecule_eV": {"rev-vdW-DF2": -2.24, "r²SCAN+rVV10": -2.43, "optB88-vdW": -2.21, "BEEF-vdW": -1.58}, "energy_per_area_in_rev-vdW-DF2_eV_per_nm²": -9.1, "change_of_work_function_eV": {"rev-vdW-DF2": -1.22, "r²SCAN+rVV10": -1.3, "optB88-vdW": -1.17, "BEEF-vdW": -1.08}, "work_function_of_the_clean_slab_eV": {"rev-vdW-DF2": 5.07, "r²SCAN+rVV10": 5.01, "optB88-vdW": 5.06, "BEEF-vdW": 5.05}, "tilt_of_each_tail_degrees": [87, 21], "thickness_Å": 4.1, "each_molecule's_bonds_to_the_face_Å": ["O–W 2.05, C–W 2.18, C–W 2.21, C–W 2.21, C–W 2.46, C–W 2.48, C–W 2.53, C–W 2.57, C–W 2.58, C–W 2.68, C–W 2.79", "O–W 1.96"], "packings_relaxed_with_the_potential": 62, "DFT's_other_packings_above_it_eV_per_molecule": [0.13], "doubts": ["Some of these results are doubtful; see the notes after them."], "notes_on_the_results": {"doubts": ["A ring has leant over, and binds the metal through its own carbons, so its values are unlike an upright layer's, which in BEEF-vdW is often the lower."]}}, {"molecules_per_nm²": 3.54, "area_per_molecule_Å²": 28.3, "molecules_in_the_cell": 2, "k_points": "5×7", "energy_of_the_equation_per_molecule_eV": {"rev-vdW-DF2": -2.36, "r²SCAN+rVV10": -2.56, "optB88-vdW": -2.35, "BEEF-vdW": -1.76}, "energy_per_area_in_rev-vdW-DF2_eV_per_nm²": -8.3, "change_of_work_function_eV": {"rev-vdW-DF2": -1.21, "r²SCAN+rVV10": -1.29, "optB88-vdW": -1.15, "BEEF-vdW": -1.07}, "work_function_of_the_clean_slab_eV": {"rev-vdW-DF2": 5.08, "r²SCAN+rVV10": 5.01, "optB88-vdW": 5.06, "BEEF-vdW": 5.05}, "tilt_of_each_tail_degrees": [87, 31], "thickness_Å": 4.0, "each_molecule's_bonds_to_the_face_Å": ["O–W 2.04, C–W 2.21, C–W 2.24, C–W 2.25, C–W 2.47, C–W 2.52, C–W 2.56, C–W 2.63, C–W 2.66, C–W 2.74, C–W 2.78", "O–W 1.93"], "packings_relaxed_with_the_potential": 54, "doubts": ["Some of these results are doubtful; see the notes after them."], "notes_on_the_results": {"doubts": ["A ring has leant over, and binds the metal through its own carbons, so its values are unlike an upright layer's, which in BEEF-vdW is often the lower."]}}], "between_the_densities": {"molecules_per_nm²_with_the_lowest_energy_per_molecule": {"rev-vdW-DF2": 3.54, "r²SCAN+rVV10": 3.54, "optB88-vdW": 3.54, "BEEF-vdW": 3.54}, "one_density_is_within_0.05_eV_of_the_lowest_in_every_method": true, "energy_of_each_added_molecule_eV": {"from 3.54 to 4.04 per nm²": {"rev-vdW-DF2": -1.4, "r²SCAN+rVV10": -1.5, "optB88-vdW": -1.3, "BEEF-vdW": -0.3}, "from 4.04 to 4.72 per nm²": {"rev-vdW-DF2": -1.3, "r²SCAN+rVV10": -1.4, "optB88-vdW": -1.2, "BEEF-vdW": -0.2}}, "note": "An added molecule's energy is a small difference between two layers, which magnifies their errors several times."}, "structure_of_one_layer": {"molecules_per_nm²": 4.72, "cell_Å": [[-4.563, 5.162, 0.0], [-3.65, -5.162, 0.0], [0.0, 0.0, 30.0]], "atoms_Å": ["W -3.65 -1.29 1.00 held", "W -2.74 0.00 3.24 held", "W -1.82 1.28 5.48", "W -4.57 -2.58 7.68", "W -4.56 1.29 1.00 held", "W -3.65 2.58 3.24 held", "W -6.39 -1.27 5.48", "W -5.51 0.01 7.60", "W -0.91 -1.29 1.00 held", "W 0.00 0.00 3.24 held", "W -2.75 -3.85 5.48", "W -1.84 -2.59 7.91", "W -1.83 1.29 1.00 held", "W -4.56 -2.58 3.24 held", "W -3.62 -1.30 5.47", "W -2.75 0.02 7.68", "W -6.39 -1.29 1.00 held", "W -5.48 0.00 3.24 held", "W -4.59 1.29 5.49", "W -3.67 2.60 7.71", "W -2.74 -3.87 1.00 held", "W -1.83 -2.58 3.24 held", "W -0.92 -1.30 5.50", "W 0.01 -0.01 7.74", "O -0.12 0.02 9.77", "C -1.20 0.83 9.72", "C -2.52 0.23 9.86", "C -3.65 1.13 9.80", "C -3.48 2.56 9.87", "C -2.15 3.11 9.80", "C -1.00 2.26 9.87", "H -2.63 -0.71 10.38", "H -4.61 0.74 10.15", "H -4.25 3.19 10.32", "H -2.04 4.14 10.13", "H -0.12 2.60 10.41", "O -6.30 2.44 9.87", "C -6.20 2.25 11.22", "C -6.47 0.99 11.79", "C -6.34 0.79 13.16", "C -5.96 1.83 14.01", "C -5.70 3.08 13.45", "C -5.81 3.30 12.08", "H -6.82 0.19 11.14", "H -6.55 -0.21 13.57", "H -5.86 1.67 15.08", "H -5.41 3.92 14.09", "H -5.57 4.28 11.67"]}, "run_times": ["rev-vdW-DF2 relaxation of a molecule in VASP, with the learned potential PET-MAD-S choosing the steps (13 atoms): 161 s on 32 vCPUs (AMD EPYC).", "single points of a molecule in VASP, in rev-vdW-DF2, optB88-vdW, BEEF-vdW (13 atoms): 359 s on 32 vCPUs (AMD EPYC).", "single points of a molecule in VASP, in r²SCAN+rVV10 (13 atoms): 249 s on 32 vCPUs (AMD EPYC).", "rev-vdW-DF2 relaxation of a molecule in VASP, with the learned potential PET-MAD-S choosing the steps (2 atoms): 160 s on 8 vCPUs (AMD EPYC).", "single points of a molecule in VASP, in rev-vdW-DF2, optB88-vdW, BEEF-vdW (2 atoms): 206 s on 8 vCPUs (AMD EPYC).", "single points of a molecule in VASP, in r²SCAN+rVV10 (2 atoms): 183 s on 8 vCPUs (AMD EPYC).", "search over packings with the learned potential PET-MAD-S and D3, 7 runs (48 to 56 atoms): 200 to 451 s each on 32 vCPUs (AMD EPYC, Intel Xeon).", "rev-vdW-DF2 relaxation in VASP, with the learned potential PET-MAD-S choosing the steps, 20 runs (16 to 48 atoms): 663 to 3,825 s each on 16 vCPUs (AMD EPYC, Intel Xeon).", "single points in VASP, in rev-vdW-DF2, optB88-vdW, BEEF-vdW, 4 runs (24 to 48 atoms): 2,437 to 3,481 s each on 16 vCPUs (AMD EPYC, Intel Xeon).", "single points in VASP, in r²SCAN+rVV10, 6 runs (24 to 56 atoms): 3,279 to 6,674 s each on 32 vCPUs (AMD EPYC, Intel Xeon).", "single points in VASP, in rev-vdW-DF2, with spin (48 atoms): 1,241 s on 16 vCPUs (AMD EPYC).", "rev-vdW-DF2 relaxation in VASP, with the learned potential PET-MAD-S choosing the steps, 6 runs (52 to 56 atoms): 882 to 6,972 s each on 32 vCPUs (AMD EPYC, Intel Xeon).", "single points in VASP, in rev-vdW-DF2, optB88-vdW, BEEF-vdW, 2 runs (52 to 56 atoms): 2,408 to 2,777 s each on 32 vCPUs (AMD EPYC, Intel Xeon).", "single points in VASP, in rev-vdW-DF2, with spin, 2 runs (52 to 56 atoms): 890 to 1,103 s each on 32 vCPUs (AMD EPYC, Intel Xeon).", "search over packings with the learned potential PET-MAD-S and D3, 2 runs (28 atoms): 103 to 140 s each on 16 vCPUs (AMD EPYC)."]}